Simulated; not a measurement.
{"film": "amorphous In–Ga–Zn oxide (In:Ga:Zn = 1:1:4)", "defect": "an added N₂ molecule", "series": "N₂ molecules in amorphous In–Ga–Zn oxide (In:Ga:Zn = 1:1:4), from site to site", "method": "Plane-wave PAW DFT in our DFT code, at the one k-point (¼, ¼, ¼) and at the film's own fixed lattice. r²SCAN found the structures, with the middle of a smooth cutoff at 330 eV in the searches and then at 540 eV. HSE06, DD-PBE0 and HISS are single points at those structures, at 510 eV. DD-PBE0 has 1/ε∞ = 0.272 of exact exchange, by the film's calculated ε∞, and HISS is a double range-separated hybrid. An even number of electrons was relaxed without spin, and then tested for a lower magnetic state in r²SCAN, but not in the hybrids. \"HSE06, relaxed\" is no single point, but has each structure converged again in HSE06. At each charge DFT relaxed starting structures about the site. Where a first round of those gave a form of the wanted sort, with an even number of electrons, a learned potential proposed more. The lowest form of that sort was taken, which needn't be the lowest in the cell. Where hops were searched, it then settled, step by step, into any lower minimum that it reaches with its charge kept, either over less than 0.2 eV or, if that minimum is no hop away, by a way no higher than its lowest hop. The film wasn't annealed about it. Only whole, neutral N₂ was searched. The first starts lay within about 3.5 Å of the chosen O, and were followed wherever they relaxed to. No dispersion correction was added, which would lower a molecule's energy in the film. Its turning and rattling are treated as harmonic vibrations, which is crude in a wide void. A formation energy counts from the free molecule at rest. The edges are from a 2×2×2 mesh through Γ. Electrons that spread over more than a quarter of the atoms are the band's, and give no value. Atoms' charges and spins, lengths and harmonic wavenumbers are r²SCAN's, the last with all but the defect's own atoms held. A free energy adds the ideal gases, those atoms' modes and an O₂'s spin states, less the chosen O's three modes for each O of the film that those atoms include or replace, and no other change in the film's vibrations or edges. To see whether the glass itself had relaxed, each of r²SCAN's forms was undone and relaxed, which can miss a gain. A form one hop away wasn't, and may include one. It's the end of a hop that was recorded, and others may end lower. In, Ga and Zn count as bonded to O, F or N within 2.65, 2.35 and 2.5 Å, and to Cl within 0.35 more. Two anions are bonded within 2.1 Å, or 2.3 with Cl. A metal's count of O leaves out an added O₂. Its bond to O is broken or made if it passes that length by 0.15 Å on both sides. Coordinates are in Å from the middle of the defect's anions, or from the O that has most of a lone hole, as are a form's distances to the chosen site and to other forms. The film's change leaves out any atom that is added or taken out, with its bonds.", "film's_making": "The film is modelled by 6 cubic, periodic and stoichiometric cells of 156 atoms, with no surface and no hydrogen of their own. A learned potential cooled each from a melt, at 10 K/ps from 1,900 to 700 K, at no pressure. 2 more of this film's cells were dropped for beginning to crystallise. r²SCAN relaxed the cells to zero pressure, though a cube keeps a shear stress of about 1 GPa, and aged them: it put a vacancy (neutral, and +2) or a proton at each O, or a hydride beside each metal atom, relaxed, undid that and relaxed again, and kept any form that was over 0.04 eV lower with no O–O or metal–metal bond. A wider search can still find lower ones. A sputtered or ALD film isn't made so, and its structure may differ.", "known_errors": "At 30 sites of ten such defects in three compositions, r²SCAN's search was repeated with up to twice the starts and other random shakes. Of their 55 forms, 51 kept their energy within 0.05 eV. The other four differed by 0.3 to 0.5 eV (20 to 35% of r²SCAN's mean gap), two each way, so a search can miss a lower form. In cells four times as large, relaxed again in r²SCAN at the lower cutoff and with no new search, 55 formation energies moved by 0.13 eV, and 39 levels by 0.12 (root mean squares; both about 9% of that gap). Those of charged added O, of two holes and of two trapped electrons moved by up to 0.5. At the same structures, 16 r²SCAN levels differed in VASP by 0.04 eV, and 47 formation energies by 0.08 (root mean squares; 3 and 6% of that gap).", "lab_check": "No energy or level of this defect in an amorphous film was compared with a measurement, so those and their trends with composition are unchecked.", "cell": {"atoms": "In12 Ga12 Zn48 O84", "side_Å": 12.55, "film's_density_g/cm³": 5.7}, "site": "cell 5, site 94, an O that was chosen beside its cell's widest void", "cell's_gap_eV": {"r²SCAN": 1.16, "HSE06": 2.33, "DD-PBE0": 3.24, "HISS": 3.21, "HSE06, relaxed": 2.36}, "charges": [{"charge": "0", "starting_structures": "27", "it_is": "an N₂ molecule", "bonds": ["N–N at 1.096 Å"], "its_anions": [{"atom": "N", "its_metals_(and_how_many_O_each_has)": "none", "Bader_charge_e": 0.0}, {"atom": "N", "its_metals_(and_how_many_O_each_has)": "none", "Bader_charge_e": -0.09}], "from_the_chosen_site_Å": 2.91, "film's_change": {"furthest_move": "O by 0.18 Å"}, "atoms_within_3.5_Å_xyz": "N 0.33 0.44 -0.03; N -0.33 -0.44 0.03; O -0.07 1.41 2.55; Zn 1.26 -2.23 -1.44; Zn -0.91 2.32 -1.63; O -0.12 -1.50 -2.59; O 2.67 -1.51 -0.34; O -2.14 0.85 -2.10; O 1.09 -1.80 2.36; Zn -0.56 -0.40 3.12; Zn -0.28 -2.93 1.31; O 0.67 1.82 -2.62; Zn 1.79 1.38 2.45; O -3.33 -0.28 -0.03; In -2.56 -1.29 -1.78; O 3.04 0.50 1.41; Ga 2.73 -1.35 1.50; O -0.05 3.43 -0.33; Zn 0.68 0.03 -3.41", "its_own_atoms'_wavenumbers_cm⁻¹": [2368, 195, 175, 163, 156, 79], "formation_energy_eV": {"r²SCAN": 0.3, "HSE06": 0.67, "DD-PBE0": 0.65, "HISS": 0.58, "HSE06, relaxed": 0.67}, "to_add_for_a_free_energy_eV": {"against": "1 bar of N₂", "100 °C": 0.56}}], "note_on_the_runs": "A run of rough relaxations has up to four, with the time of all and the steps of the longest.", "run_times": ["rough r²SCAN relaxations of a search, in our DFT code, 8 runs (156 to 158 atoms): 71 to 1,536 s each on 4 vCPUs (AMD EPYC, Intel Xeon).", "relaxations with a learned potential, and not DFT (158 atoms): 7 s on one shared H100.", "r²SCAN relaxation and single point, in our DFT code (158 atoms): 367 s on 8 vCPUs (Intel Xeon).", "single points in HSE06, DD-PBE0, HISS, with the search for lower states, in our DFT code (158 atoms): 49 s on one H100.", "HSE06 relaxation and single point, in our DFT code (158 atoms): 23 s on one H100.", "r²SCAN force constants by finite differences, in our DFT code, 2 runs (156 to 158 atoms): 184 to 335 s each on 8 vCPUs (AMD EPYC).", "the molecule N₂ in each method, with its modes, in our DFT code (2 atoms): 216 s on 8 vCPUs (Intel Xeon).", "rough r²SCAN relaxations of a search, in our DFT code (156 atoms): 44 s on 8 vCPUs (AMD EPYC).", "r²SCAN relaxation and single point, in our DFT code (156 atoms): 14 s on one H200.", "single points in HSE06, DD-PBE0, HISS, with the search for lower states, in our DFT code (156 atoms): 47 s on one H200.", "HSE06 relaxation and single point, in our DFT code (156 atoms): 18 s on one H200.", "single points in r²SCAN, HSE06, DD-PBE0, HISS, with the search for lower states, in our DFT code (156 atoms): 105 s on one H200.", "single points in HSE06, with the search for lower states, in our DFT code (156 atoms): 33 s on one H200."]}